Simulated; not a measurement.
{"film": "amorphous Ga–Zn oxide (Ga:Zn = 2:1)", "defect": "one F in place of an O", "series": "F atoms in place of O in amorphous Ga–Zn oxide (Ga:Zn = 2:1), from site to site", "method": "Plane-wave PAW DFT in our DFT code, at the one k-point (¼, ¼, ¼) and at the film's own fixed lattice. r²SCAN found the structures, with the middle of a smooth cutoff at 330 eV in the searches and then at 540 eV. HSE06, DD-PBE0 and HISS are single points at those structures, at 510 eV. DD-PBE0 has 1/ε∞ = 0.313 of exact exchange, by the film's calculated ε∞, and HISS is a double range-separated hybrid. An even number of electrons was relaxed without spin, and then tested for a lower magnetic state in r²SCAN, but not in the hybrids. \"HSE06, relaxed\" is no single point, but has each structure converged again in HSE06. At each charge DFT relaxed starting structures about the site. Where a first round of those gave a form of the wanted sort, with an even number of electrons, a learned potential proposed more. The lowest form of that sort was taken, which needn't be the lowest in the cell. Where hops were searched, it then settled, step by step, into any lower minimum that it reaches with its charge kept, either over less than 0.2 eV or, if that minimum is no hop away, by a way no higher than its lowest hop. The film wasn't annealed about it. At +1 it's the ion F⁻ at the chosen O's site, or within 2.5 Å of it. At −1, r²SCAN searched for a form that traps two further electrons on metals, of which one lies within 4.2 Å of that site or of the ion. Where there is none, or the level (+1/−1) lies over the conduction edge, it's a shallow donor as far as this search shows, and any such trap is at most metastable. Its starts had the ion at or beside its site, so that form and level are for an ion that has had no time to diffuse away. Parting into a neutral vacancy and a distant ion is often lower, and is estimated apart, where both were calculated. That adds the vacancy's formation energy to that of the added ion that is its cell's lowest in r²SCAN, with no interaction or barrier. Charge 0 wasn't searched, since all three traps of one electron that we tested gave it to the band in a larger cell. A hop moves the defect by over 1.5 Å, or changes which anions are bonded to each other. It keeps its charge all the way, and in r²SCAN has a barrier back of at least 0.15 eV. Ways on which the charge leaves for a band weren't aimed at, and don't count. A move of under 2.5 Å counts only if the ion both loses a metal and gains one. Changing places with an O was hardly searched. A hop may only cross the void that it's in, and leaving that can take several times as much, so the lowest doesn't show how mobile it is. Its hops were aimed at places between the film's atoms. Most leave its own site vacant, though an O may move in. Those by way of a second vacancy, which may be far lower, weren't searched. A hop's barrier is r²SCAN's highest saddle over the start, with no zero-point energy or correction for images. Where it has several, those within 0.1 eV of that one were tested too, and some lower ones, as where its prefactor is large. Its rate adds the waiting time over any of them that lengthens the wait by a quarter or more in some method. An untested one may still be the slowest. A rate is along that one way, and counts no time in any minimum but the start. A hop's end may fall further. A single hop may be undone, so these aren't the activation energies of diffusion. Climbing-image nudged elastic bands (NEBs) ran towards the likeliest neighbouring minima. A saddle was sought at each hump, and any that converged was relaxed down both sides, until saddles, or NEBs with no hump, joined the two ends, or a few rounds had run. The lowest hops found are given, with each sort of end in turn. Rates are from harmonic transition-state theory with quantum modes and no thermal expansion, times Skodje and Truhlar's tunnelling factor for a parabolic barrier. A prefactor is one saddle's rate divided by exp(−barrier/kT), so it includes the zero-point energy, which the barrier leaves out. Every method's rate has r²SCAN's prefactor, in which any other mode within 15 cm⁻¹ of zero counts as 15. The modes are the whole cell's, at the lower cutoff. Structures and charges are r²SCAN's. A way that was still unjoined after a few rounds of NEBs was dropped, unless those put it under every joined hop, in which case more were run. In, Ga and Zn count as bonded to O, F or N within 2.65, 2.35 and 2.5 Å, and to Cl within 0.35 more. Two anions are bonded within 2.1 Å, or 2.3 with Cl. A metal's count of O leaves out an added O₂. Its bond to O is broken or made if it passes that length by 0.15 Å on both sides.", "film's_making": "The film is modelled by 8 cubic, periodic and stoichiometric cells of 168 atoms, with no surface and no hydrogen of their own. A learned potential cooled each from a melt, at 10 K/ps from 1,900 to 700 K, at no pressure. r²SCAN relaxed the cells to zero pressure, though a cube keeps a shear stress of about 1 GPa, and aged them: it put a vacancy (neutral, and +2) or a proton at each O, or a hydride beside each metal atom, relaxed, undid that and relaxed again, and kept any form that was over 0.04 eV lower with no O–O or metal–metal bond. A wider search can still find lower ones. A sputtered or ALD film isn't made so, and its structure may differ.", "known_errors": "At 14 sites of seven such defects in two compositions, r²SCAN's search was repeated with about twice the starts and paths. Two, of F and Cl in an O's place, found lower starts and hadn't ended. Of the others' 14 lowest barriers, eight stayed within 0.05 eV, and six fell, by 3 to 23%, so a lower hop is often missed. Converged again in cells four times as large, in r²SCAN at the lower cutoff, 13 barriers moved by 0.06 eV (root mean square; 4% of their mean), and one of them by about 20%. Another, which moves 26 atoms, didn't converge there. At the same structures, 94 r²SCAN barriers, none of them O₂'s, differed in VASP by 0.05 eV (root mean square; 4% of their mean), and the oxide ion's by 9%. Against the RPA at the same structures, 131 barriers of F, Cl, N₂ and the oxide ion differed by 8% in r²SCAN, 4% in HSE06, 5% in DD-PBE0 and 14% in HISS (root mean squares, over their mean of 1.3 eV). These defects' prefactors weren't tested, and nor was the harmonic approximation.", "lab_check": "We know of no measured barrier or rate that is surely this defect's, so these values are unchecked.", "cell": {"atoms": "Ga48 Zn24 O96", "side_Å": 12.69, "film's_density_g/cm³": 5.08}, "site": "cell 3, site 167 (Ga3), an O that was chosen at random, apart from its cell's others", "charges": [{"charge": "+1", "start": {"it_is": "a fluoride ion", "its_anions": [{"atom": "F", "its_metals_(and_how_many_O_each_has)": "Ga at 1.93 Å (4 O), Ga at 1.94 Å (4 O)", "Bader_charge_e": -0.78}]}, "search": "58 relaxations at neighbouring places, 45 NEBs and 39 saddles, some of which may be the same", "hops": [{"hop": "F moves to another place", "its_move_Å": 2.72, "its_metals": {"kept": "none", "lost": "Ga2", "gained": "Zn4"}, "from_its_site_at_the_start_and_the_end_Å": [0.2, 2.8], "an_O_ends_within_1_Å_of_where_it_was": false, "saddles_on_the_way": 1, "film's_change": {"furthest_move": "F by 2.72 Å", "move_over_0.5_Å": "1 F and 1 O", "bonds_broken": "1 Ga–O", "bonds_made": "1 Ga–O"}, "saddle": {"its_unstable_mode_moves_most": "F", "its_anions": [{"atom": "F", "its_metals_(and_how_many_O_each_has)": "Zn at 2.02 Å (3 O), Zn at 2.35 Å (4 O)", "Bader_charge_e": -0.81}], "atoms_within_3.5_Å_of_the_moving_F_xyz": "F 0.00 0.00 0.00; Zn -1.73 0.52 0.90; Zn 0.50 -1.22 1.95; O -0.46 0.55 2.42; O 1.51 -1.15 -1.82; Ga 1.02 1.59 2.03; Ga 1.35 0.55 -2.49; Zn -0.42 -1.73 -2.30; O -2.33 1.82 -0.45; O 2.55 1.07 1.24; O 2.10 -2.02 1.18; Zn -2.19 -2.28 0.14; Ga 2.65 -1.74 -0.56; O -0.29 -0.01 -3.23; O -0.99 -2.51 1.80; O -3.19 -0.65 0.57", "imaginary_wavenumber_cm⁻¹": 114}, "end": {"it_is": "a fluoride ion", "its_anions": [{"atom": "F", "its_metals_(and_how_many_O_each_has)": "Zn at 2.08 Å (4 O), Zn at 2.19 Å (4 O), Zn at 2.26 Å (4 O), Zn at 2.33 Å (4 O)", "Bader_charge_e": -0.81}]}, "end_over_the_start_eV": {"r²SCAN": 2.01, "HSE06": 2.04, "DD-PBE0": 2.03, "HISS": 2.09, "HSE06, relaxed": 2.04}, "barrier_eV": {"r²SCAN": 2.18, "HSE06": 2.19, "DD-PBE0": 2.21, "HISS": 2.29, "HSE06, relaxed": 2.19}, "barrier's_range_across_methods": {"eV": 0.11, "percent_of_their_mean": 5}, "zero-point_change_eV": 0.01, "rates": {"100 °C": {"prefactor_THz": 11.0, "log10_of_the_rate_per_second": {"r²SCAN": -16.4, "HSE06": -16.6, "DD-PBE0": -16.9, "HISS": -17.9, "HSE06, relaxed": -16.6}, "range_in_decades": 1.4}, "250 °C": {"prefactor_THz": 12.0, "log10_of_the_rate_per_second": {"r²SCAN": -8.0, "HSE06": -8.1, "DD-PBE0": -8.2, "HISS": -9.0, "HSE06, relaxed": -8.1}, "range_in_decades": 1.0}, "400 °C": {"prefactor_THz": 12.0, "log10_of_the_rate_per_second": {"r²SCAN": -3.3, "HSE06": -3.3, "DD-PBE0": -3.5, "HISS": -4.1, "HSE06, relaxed": -3.3}, "range_in_decades": 0.8}}}], "barriers_of_the_other_hops_that_were_found,_in_r²SCAN_at_the_lower_cutoff_eV": [2.38, 2.58, 2.83, 3.34], "notes": ["While its hops were searched, it settled 0.22 eV under the first search's lowest form, in r²SCAN, and they start from there."]}], "note_on_the_runs": "A run of rough relaxations has up to four, with the time of all and the steps of the longest.", "run_times": ["rough r²SCAN relaxations of a search, in our DFT code, 16 runs (168 atoms): 271 to 809 s each on 4 vCPUs (AMD EPYC, AMD EPYC 9755, Intel Xeon).", "rough r²SCAN bands, with their saddles and descents, in our DFT code, 45 runs (168 atoms): 259 to 3,656 s each on 4 vCPUs (AMD EPYC, AMD EPYC 9755, Intel Xeon).", "r²SCAN saddle search and single point, in our DFT code (168 atoms): 340 s on 8 vCPUs (AMD EPYC 9755).", "single points in HSE06, DD-PBE0, HISS, with the search for lower states, in our DFT code, 2 runs (168 atoms): 59 s each on one H100.", "HSE06 saddle search and single point, in our DFT code (168 atoms): 30 s on one H100.", "r²SCAN relaxation and single point, in our DFT code (168 atoms): 195 s on 8 vCPUs (AMD EPYC 9755).", "HSE06 relaxation and single point, in our DFT code (168 atoms): 29 s on one H100.", "the whole cell's rough r²SCAN force constants, by finite differences, in our DFT code, 2 runs (168 atoms): 197 to 205 s each on one H100."]}